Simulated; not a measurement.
{"formula": "SrY5Ag6", "space_group": "Cmmm", "property": "Bader charges", "method": {"name": "r²SCAN, with Bader's analysis of the density", "program": "our DFT code", "known_error": "In our tests on over 100 crystals, our DFT code's and VASP's mean charges of an element differed by 0.01 e in the median, and by about 0.3 e at most, in perchlorates, where our DFT code's match a calculation with all the electrons."}, "notes": ["A Bader charge is not an oxidation state: in a salt it's usually smaller, and in an alloy it also counts how the atoms share the space.", "Our own script averages the atoms' charges, and gives any maximum of the density on a bond between two like atoms of a non-metal or metalloid to those atoms.", "Electrons between the atoms, as in an electride, count as an atom's unless the density has a maximum there."], "values": {"mean_charges_e": {"Sr": 1.27, "Y": 1.58, "Ag": -1.53}, "mean_basin_volumes_Å3": {"Sr": 19.3, "Y": 17.6, "Ag": 31.3}}, "structure": {"cell": {"a": 5.162, "b": 15.535, "c": 7.353}, "sites": [["Sr", "2a", 0, 0, 0], ["Y", "2d", 0, 0, 0.5], ["Y", "4i", 0, 0.3321, 0], ["Y", "4j", 0, 0.3348, 0.5], ["Ag", "4l", 0, 0.5, 0.2697], ["Ag", "8n", 0, 0.1737, 0.259]], "relaxed_in": "r²SCAN", "starting_structure": "a guess, made by putting other elements into a known structure and scaling its cell"}, "ground_state": {"method": "r²SCAN", "program": "our DFT code", "energy_above_hull_meV_per_atom": 29, "magnetic_order": "none"}, "run_times": {"this_property": ["Our DFT code, r²SCAN single point with Bader charges (12 atoms, 320 k-points): 16 s on 16 vCPUs (AMD EPYC)."]}}